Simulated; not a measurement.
{"material": "P2₁2₁2 Pd₇Se₄(100) on I-42d ZnGeP₂(100)", "family": "metals on semiconductors and insulators", "design": {"substrate": "ZnGeP2", "film": "Pd7Se4", "fit": 1}, "method": "One abrupt interface between two stoichiometric slabs in vacuum, at 0 K, with the film strained to the substrate. Indices are on the axes of each space group's standard setting. Each crystal was relaxed beforehand in r²SCAN+rVV10 in VASP. The learned potential PET-MAD ranked its faces and endings, and with D3 chose the arrangement, and but for magnetic metals and some other magnets set the film's thinning and inner displacements and each slab's far face, which DFT holds as they are. r²SCAN+rVV10 in our DFT code (PAW, 480 eV, dipole correction) relaxed up to 6 Å on each side of the interface, and the same atoms of each slab alone, for up to three pairs of endings. The values are those of the pair with the highest work of separation less the cost of its two cuts, which is the potential's less what the bare slabs gain in DFT. Band edges are those of the unstrained bulk crystals in HSE06, plus any spin–orbit shift from r²SCAN in VASP, lined up by the atoms' potentials in each slab's middle, and followed to the interface along any field there.", "check_against_measurements": {"summary": "The barriers were compared with published measurements on 249 pairs, whatever face was measured and with a pair's two barriers related by its measured gap, and were 0.45 eV off for electrons and 0.53 for holes (root mean square), with the largest misses on wide gaps. Their differences between two substrates under one metal beat predicting none, though for electrons only narrowly without the gaps of over 5 eV, but those between two metals on one substrate didn't: they were 0.44 eV off against 0.38, though 70% of those measured at 0.2 eV or more had the right sign. The works were compared with those of 62 pairs, mostly from liquid drops on ceramics or glass and then raised by 28% (the median by which the solid metals' calculated surface energies exceed their liquids' measured surface tensions), and were 0.76 J/m² too high on average, most of all on nitrides, SiC and diamond, and their differences were worse than predicting none (1.04 against 0.54 J/m²). The dipole is unchecked. Where two metals' barriers were calculated to differ by 0.65 eV or more, the measured difference was typically a third of that, so a ranking of metals is the calculation's, and may not hold in real contacts. The 25 electron barriers that were calculated at 0.6 eV or less, with 1.5 eV or more for holes, were 0.5 eV too low on average. About a fifth of the library was added after this comparison: most of its magnets, ordered alloys and semimetals, every crystal of over 24 atoms, and those with Pr, Nd or a noble gas. Eleven electron barriers with those metals, seven of them Cr's, were then 0.77 eV off, or 0.43 without Cr on BN, which was 2.2 eV too low. Three more were stopped unfinished.", "properties": {"electron barrier": {"bar": "missed, with an error in a change of substrate of 0.63 eV, against a bar of 0.40 and 1.31 for predicting no change", "least_change_taken_as_resolved": "0.65 eV"}, "hole barrier": {"bar": "missed, with an error in a change of substrate of 0.80 eV, against a bar of 0.40 and 1.71 for predicting no change", "least_change_taken_as_resolved": "0.8 eV"}}, "failed": {"a barrier's change between two metals on one substrate": "an error of 0.44 eV, against a bar of 0.40 and 0.38 for predicting no change", "work of separation": "an error in a change of 1.04 J/m², against a bar of 0.45 and 0.54 for predicting no change"}}, "warnings": ["Nothing tests how far the two crystals would react in time, or whether this interface could be grown. Other faces, endings or oxygen contents can give very different values."], "caution": "Some of these results are doubtful; see the notes after them.", "substrate": {"formula": "ZnGeP2", "space_group": "I-42d", "lattice_lengths_A": [5.432, 5.432, 10.681], "face": "(100)", "cells_in_the_ending": 1, "outer_planes_before_relaxing": "P₂, Zn₂Ge₂ at 1.4 Å, P₄ at 2.7 Å (the cut goes through a plane of P₄, and leaves it partly filled, with P₂)", "on_the_relaxed_bare_face": "each element's outermost atom lies at a depth of 0.0 Å for P, 1.4 Å for Ge and 1.6 Å for Zn", "hse06_gap_eV": 1.87, "r2scan_rvv10_gap_without_spin_orbit_coupling_eV": 1.39, "spin_orbit_coupling_included": true, "bare_ionisation_energy_eV": 5.61, "bare_electron_affinity_eV": 3.74}, "film": {"formula": "Pd7Se4", "space_group": "P2_12_12", "lattice_lengths_A": [6.988, 10.298, 5.315], "face": "(100)", "cells_in_the_ending": 1, "outer_planes_before_relaxing": "Pd, PdSe at 0.9 Å, Pd₂ at 1.4 Å, PdSe₂ at 2.2 Å", "on_the_relaxed_bare_face": "each element's outermost atom lies at a depth of 0.0 Å for Pd and 0.1 Å for Se", "note": "The lattice lengths are the unstrained crystal's, and the bare levels the strained film's.", "bare_work_function_eV": 4.94}, "fit": "1 cell of Pd₇Se₄(100) on 1 of ZnGeP₂(100), with [001] along [010], in 58.0 Å² and 116 atoms; the film is strained by +3.7% and +2.2% in the plane and −4.5% along its normal", "values": {"electron_barrier_eV": 1.16, "hole_barrier_eV": 0.71, "work_of_separation_J_per_m2": 1.93, "shortest_distance_across_A": 2.31, "interface_dipole_eV": 0.04}, "standard_errors": {"work_of_separation_J_per_m2": 0.01, "electron_barrier_eV": 0.12, "hole_barrier_eV": 0.12, "interface_dipole_eV": 0.22}, "definitions": {"electron_barrier_eV": "The substrate's conduction edge less the Fermi level.", "hole_barrier_eV": "The Fermi level less the substrate's valence edge.", "work_of_separation_J_per_m2": "The energy to part the interface into two relaxed slabs, with the film still strained.", "shortest_distance_across_A": "The shortest distance between an atom of the substrate and one of the film.", "interface_dipole_eV": "How far joining raises the film's levels against the substrate's, from where a common vacuum level puts them.", "standard_errors": "Rough allowances for tied endings, a field in a slab, charge in r²SCAN's bands or a semimetal's gap on the k-mesh. They aren't statistical, and leave out the method's own error."}, "search": ["the learned potential PET-MAD, with D3's dispersion, relaxed 120 placings of 6 pairs of endings, and has a work of separation of 2.05 J/m² for this one", "ZnGeP₂ ends, before relaxing and in one cell of its face, in P₂, Zn₂Ge₂ at 1.4 Å, P₄ at 2.7 Å (the cut goes through a plane of P₄, and leaves it partly filled, with P₂)", "Pd₇Se₄ ends, before relaxing and in one cell of its face, in Pd, PdSe at 0.9 Å, Pd₂ at 1.4 Å, PdSe₂ at 2.2 Å", "Pd₇Se₄ is chiral, and the search may have laid it in either hand"], "other_endings": ["in the same DFT with ZnGeP₂ ending in ZnGe, P₄ at 1.4 Å, Zn₂Ge₂ at 2.7 Å (the cut goes through a plane of Zn₂Ge₂, and leaves it partly filled, with ZnGe), which ranks 0.07 J/m² behind: electron barrier 1.41 eV, hole barrier 0.46 eV, dipole +0.47 eV and work of separation 1.96 J/m², with a bare ionisation energy of 4.92 eV for ZnGeP₂ and Pd–P nearest across (its joined cell's furthest atom, of Pd, moved 1.00 Å; less sure, for a rearranged bare slab)", "in the same DFT with Pd₇Se₄ ending in PdSe, Pd₂ at 0.6 Å, PdSe₂ at 1.3 Å, Pd₂ at 2.1 Å, which ranks 0.30 J/m² behind: electron barrier 1.19 eV, hole barrier 0.68 eV, dipole +0.18 eV and work of separation 1.80 J/m², with a bare work function of 5.11 eV for Pd₇Se₄ and Pd–P nearest across (its joined cell's furthest atom, of P, moved 0.67 Å)", "another pair of endings ties with the first, in this ranking or in the potential's alone, so its values could have come first"], "bonding": "shortest distance across 2.31 Å (Pd–P, the film's atom first); contacts within 1.17 times their covalent radii and 0.7 Å of both atoms' shortest: Pd–P 12.1 per nm² at 2.31–2.74 Å, Pd–Ge 3.4 per nm² at 2.47–2.87 Å, Pd–Zn 5.2 per nm² at 2.52–2.65 Å, Se–Zn 1.7 per nm² at 2.71 Å", "structure": {"cell_A": [[5.432, 0.0, 0.0], [0.0, 10.681, 0.0], [0.0, 0.0, 50.4]], "symbols": "P P Zn Zn Ge Ge P P P P Zn Zn Ge Ge P P P P Zn Zn Ge Ge P P P P Zn Zn Ge Ge P P P P Zn Zn Ge Ge P P P P Zn Zn Ge Ge P P P P Zn Zn Ge Ge P P P P Zn Zn Ge Ge P P P P Zn Zn Ge Ge P P Se Pd Pd Pd Se Se Pd Pd Se Pd Pd Se Pd Pd Pd Se Se Pd Pd Se Pd Pd Se Pd Pd Pd Se Se Pd Pd Se Pd Pd Se Pd Pd Pd Se Se Pd Pd Se Pd Pd", "substrate_atoms": 72, "positions_from_the_learned_potential_A": [[0.94, 2.16, 6.55], [4.78, 3.75, 6.64], [2.17, 7.3, 8.27], [0.29, 0.52, 8.08], [2.77, 2.9, 7.96], [0.44, 5.46, 8.01], [1.47, 4.04, 9.52], [4.15, 6.57, 9.25], [3.93, 1.32, 9.27], [1.31, 9.34, 9.19], [5.41, 2.62, 10.64], [2.79, 5.4, 10.79], [5.35, 8.05, 10.59], [2.68, 10.64, 10.64], [4.05, 9.35, 11.99], [1.36, 1.3, 12.02], [1.3, 6.75, 12.01], [4.11, 3.99, 12.07], [2.72, 8.01, 13.38], [0.0, 0.0, 13.38], [2.72, 2.67, 13.38], [0.0, 5.34, 13.38], [1.36, 4.01, 14.71], [4.1, 6.68, 14.74], [4.05, 1.34, 14.74], [1.36, 9.35, 14.76], [0.0, 2.67, 16.1], [2.72, 5.34, 16.1], [0.0, 8.01, 16.1], [2.72, 0.0, 16.1], [4.07, 9.35, 17.43], [1.38, 1.34, 17.45], [1.34, 6.68, 17.45], [4.07, 4.01, 17.48], [2.72, 8.01, 18.81], [0.0, 0.0, 18.81], [2.72, 2.67, 18.81], [0.0, 5.34, 18.81], [1.36, 4.01, 20.15], [4.1, 6.68, 20.17], [4.05, 1.34, 20.17], [1.36, 9.35, 20.19], [0.0, 2.67, 21.53], [2.72, 5.34, 21.53], [0.0, 8.01, 21.53], [2.72, 0.0, 21.53], [4.07, 9.35, 22.86], [1.38, 1.34, 22.89], [1.34, 6.68, 22.89], [4.07, 4.01, 22.91], [2.72, 8.01, 24.24], [0.0, 0.0, 24.24], [2.72, 2.67, 24.24], [0.0, 5.34, 24.24], [1.36, 3.98, 25.6], [4.09, 6.7, 25.58], [4.06, 1.31, 25.6], [1.36, 9.37, 25.6], [0.03, 2.58, 27.0], [2.68, 5.4, 26.94], [0.0, 8.05, 26.92], [2.73, 10.66, 26.97], [4.04, 9.27, 28.31], [1.47, 1.28, 28.46], [1.23, 6.7, 28.32], [4.14, 4.07, 28.18], [2.72, 7.82, 29.7], [5.16, 0.11, 29.66], [2.67, 3.0, 29.6], [5.2, 5.47, 29.7], [1.55, 4.54, 30.97], [4.24, 1.92, 30.88], [1.97, 4.37, 43.85], [3.63, 2.66, 43.31], [5.37, 8.97, 42.96], [1.95, 6.59, 42.75], [4.6, 6.63, 42.94], [5.39, 0.89, 43.16], [0.14, 4.26, 42.3], [3.45, 10.62, 42.04], [1.89, 8.87, 41.5], [1.6, 2.01, 41.68], [3.73, 7.38, 40.75], [3.63, 3.45, 40.84], [1.9, 5.07, 40.38], [5.36, 9.57, 40.1], [3.58, 1.25, 39.56], [0.74, 1.23, 39.55], [0.11, 6.41, 39.49], [5.36, 3.59, 39.0], [1.8, 7.96, 38.73], [3.62, 9.56, 38.38], [3.54, 5.67, 38.31], [1.81, 0.32, 37.48], [1.74, 4.22, 37.41], [3.56, 2.61, 37.06], [5.43, 8.92, 36.79], [1.75, 6.51, 36.19], [4.56, 6.55, 36.2], [5.37, 1.27, 36.22], [5.4, 4.24, 35.63], [3.6, 10.53, 35.44], [1.85, 8.85, 35.18], [1.81, 2.2, 34.98], [3.56, 7.42, 34.12], [3.57, 3.67, 34.07], [1.73, 5.21, 33.47], [0.04, 9.44, 33.65], [3.64, 1.19, 32.98], [1.02, 1.02, 32.96], [0.04, 6.81, 32.7], [5.39, 3.41, 32.25], [1.94, 8.24, 32.04], [3.88, 9.62, 31.81], [3.49, 5.9, 31.39], [2.12, 0.31, 30.6]], "relaxed_positions_A": [[0.94, 2.16, 6.55], [4.78, 3.75, 6.64], [2.17, 7.3, 8.27], [0.29, 0.52, 8.08], [2.77, 2.9, 7.96], [0.44, 5.46, 8.01], [1.47, 4.04, 9.52], [4.15, 6.57, 9.25], [3.93, 1.32, 9.27], [1.31, 9.34, 9.19], [5.41, 2.62, 10.64], [2.79, 5.4, 10.79], [5.35, 8.05, 10.59], [2.68, 10.64, 10.64], [4.05, 9.35, 11.99], [1.36, 1.3, 12.02], [1.3, 6.75, 12.01], [4.11, 3.99, 12.07], [2.72, 8.01, 13.38], [0.0, 0.0, 13.38], [2.72, 2.67, 13.38], [0.0, 5.34, 13.38], [1.36, 4.01, 14.71], [4.1, 6.68, 14.74], [4.05, 1.34, 14.74], [1.36, 9.35, 14.76], [0.0, 2.67, 16.1], [2.72, 5.34, 16.1], [0.0, 8.01, 16.1], [2.72, 0.0, 16.1], [4.07, 9.35, 17.43], [1.38, 1.34, 17.45], [1.34, 6.68, 17.45], [4.07, 4.01, 17.48], [2.72, 8.01, 18.81], [0.0, 0.0, 18.81], [2.72, 2.67, 18.81], [0.0, 5.34, 18.81], [1.36, 4.01, 20.15], [4.1, 6.68, 20.17], [4.05, 1.34, 20.17], [1.36, 9.35, 20.19], [0.0, 2.67, 21.53], [2.72, 5.34, 21.53], [0.0, 8.01, 21.53], [2.72, 0.0, 21.53], [4.07, 9.35, 22.86], [1.38, 1.34, 22.89], [1.34, 6.68, 22.89], [4.07, 4.01, 22.91], [2.72, 8.01, 24.24], [0.0, 0.0, 24.24], [2.72, 2.67, 24.24], [0.0, 5.34, 24.24], [1.35, 3.98, 25.6], [4.09, 6.7, 25.58], [4.06, 1.3, 25.61], [1.37, 9.37, 25.6], [0.03, 2.57, 26.99], [2.67, 5.4, 26.94], [0.01, 8.05, 26.92], [2.73, 10.64, 26.98], [4.05, 9.27, 28.32], [1.47, 1.26, 28.45], [1.22, 6.7, 28.32], [4.14, 4.06, 28.18], [2.77, 7.75, 29.7], [5.16, 0.11, 29.7], [2.66, 2.96, 29.57], [5.18, 5.48, 29.69], [1.55, 4.5, 30.92], [4.28, 1.99, 30.88], [1.99, 4.42, 43.86], [3.64, 2.71, 43.32], [5.38, 9.02, 42.97], [1.97, 6.64, 42.76], [4.61, 6.68, 42.95], [5.4, 0.94, 43.17], [0.15, 4.31, 42.31], [3.47, 10.66, 42.05], [1.9, 8.92, 41.51], [1.62, 2.06, 41.69], [3.75, 7.42, 40.75], [3.65, 3.49, 40.85], [1.92, 5.11, 40.39], [5.37, 9.61, 40.11], [3.6, 1.3, 39.57], [0.76, 1.28, 39.56], [0.12, 6.46, 39.5], [5.38, 3.64, 39.0], [1.82, 8.0, 38.74], [3.64, 9.61, 38.38], [3.56, 5.71, 38.32], [1.83, 0.37, 37.49], [1.76, 4.27, 37.42], [3.57, 2.66, 37.07], [5.45, 8.97, 36.8], [1.77, 6.57, 36.23], [4.55, 6.61, 36.21], [5.39, 1.3, 36.23], [5.44, 4.28, 35.64], [3.61, 10.55, 35.44], [1.83, 8.89, 35.16], [1.82, 2.23, 34.97], [3.53, 7.43, 34.09], [3.57, 3.72, 34.1], [1.72, 5.25, 33.52], [0.0, 9.43, 33.64], [3.67, 1.19, 32.96], [0.99, 1.05, 32.98], [0.02, 6.81, 32.71], [5.37, 3.5, 32.28], [1.9, 8.27, 32.02], [3.85, 9.64, 31.78], [3.47, 5.86, 31.43], [2.06, 0.39, 30.7]], "largest_force_eV_per_A": 0.019}, "notes_on_the_results": {"known_limit": "Against measurements of liquid metals on crystals with a gap, this method's works of separation did worse than predicting no change. They are those of ideal, clean faces, and can be many times the measured ones, above all on diamond, SiC and nitrides. Our DFT code often warns that a k-mesh, which is shifted off Γ, lacks the crystal's symmetry. For 107 bulk crystals with that warning, the HSE06 gaps were within 0.1 eV of VASP's. Its effect on the slabs is untested. ", "warnings": ["ZnGeP₂'s bare levels, and so the dipole, are those of its partly filled plane, and may be far from a real surface's. So may the line-up, where the crystals hardly bond.", "Alone, the slab of Pd₇Se₄ has rearranged, moving an atom of Pd by 2.2 Å. Its bare levels are that slab's, and the work is measured against it."]}, "run_times": ["structure search with the learned potential PET-MAD and D3 (116 atoms): 598 s on 16 vCPUs (AMD EPYC).", "r²SCAN+rVV10 potentials and edges of a bulk crystal in our DFT code (8 atoms): 5 s on 16 vCPUs (AMD EPYC).", "HSE06 band edges of a bulk crystal in our DFT code (8 atoms): 21 s on 16 vCPUs (AMD EPYC).", "r²SCAN+rVV10 relaxation of a slab in our DFT code, 7 runs (44 to 116 atoms): 58 to 564 s each on 16 vCPUs (AMD EPYC, Intel Xeon).", "r²SCAN+rVV10 single point of a slab in our DFT code, 7 runs (44 to 116 atoms): 110 to 748 s each on 16 vCPUs (Intel Xeon)."]}